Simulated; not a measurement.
{"subject": "Diffusion of In along the Σ11 (113)[1-10] symmetric tilt boundary of Ir (fcc)", "series": ["Solutes and the host's own atoms diffusing along the Σ11 (113)[1-10] symmetric tilt boundary of Ir (fcc), in which the moving element changes", "Diffusion of In along grain boundaries of Ir (fcc), in which the boundary changes", "Diffusion of In along the Σ11 (113)[1-10] symmetric tilt boundary of metals, in which the host changes"], "method": "Plane-wave PAW r²SCAN, at a cutoff of 570 eV, with no spin–orbit coupling, zero-point energy, tunnelling or entropy. The periodic cell has 154 sites and one defect, 9.0 Å from its images. Its size is fixed, as are the atoms at its second boundary, 12.9 Å away. The perfect crystal's cell has 108 sites, and meshes that are about as dense. A learned potential proposed the defect's forms and the hops between them, some of several atoms at once, within about 4.5 Å of the boundary. An optimiser of ours then relaxed on r²SCAN's forces the forms that might be lowest, and the forms and saddles of the lowest routes, aiming at 0.03 eV/Å, on 4 k-points and with a Gaussian smearing of 0.25 eV. Those runs had no spin. It passed by those of the host's hops that the potential, corrected by the case's DFT results, put about 0.3 eV or more under their route's top. Hops in which atoms pass from site to site in a ring round the cell were left out. Each relaxed hop was traced from end to end, in steps that move no atom by more than about 1 Å, so a short one may have no points but its ends and its top. No frequencies were calculated. Each energy is a single point on 28 k-points, with a search for lower electronic states, extrapolated from a smearing of 0.15 eV. There the program solves a few k-points and interpolates to the rest, and the search's trials take a coarser mesh. The other methods are such single points on r²SCAN's deciding structures, on 28 k-points, scaled to their own volume of Ir: PBEsol (330 eV, lengths × 0.9959) and RPBE (330 eV, lengths × 1.011). Lengths, charges and moments are r²SCAN's. A route is a chain of hops that carries In on without end, at least partly along the named direction, and its migration barrier is its highest point over that defect's lowest form. A guest and its vacancy or extra atom travel together, within about half the cell's width, so routes on which they part are left out. Each activation energy counts from the lowest state in its own cell, so where the boundary binds the mover it can have a higher one than the crystal and still carry more. An activation energy adds the cost of forming that defect from the lowest state of In in the same cell, with the host's atoms taken from or given to the perfect crystal.", "known_errors": "In random cases without a gap, a second search, twice as hard and on another potential, changed the easiest direction's value by 0.03 eV on average (2% of the mean value), and by over 0.1 eV in 4 of 32, and the other direction's by 0.02 eV on average (1% of the mean value), and by over 0.1 eV in 3 of 32. In tests, mostly of metals' grain boundaries, a new search in a cell of about twice the area changed the easiest direction's value by 0.15 eV on average (8% of the mean value), and by over 0.1 eV in 7 of 12, and the other direction's by 0.13 eV on average (6% of the mean value), and by over 0.1 eV in 3 of 11. One ordered boundary or interface at 0 K isn't a real one, which is more disordered and has many routes.", "lab_check": "This sort missed its lab check, of activation energies in metals. Differences between guests in one metal were off by 0.41 eV, or 148% of their measured size. Differences between metals' self-diffusion were off by 0.50 eV, or 54% of their measured size. Most guests' measurements are of the triple product, which includes segregation, and were compared with the route's top over the guest in the perfect crystal. The median of three of our higher-energy boundaries stood for a polycrystal. Each was taken in its easiest direction, though a real polycrystal needs the harder ones too.", "clean_boundary": {"method": "r²SCAN", "crystal": "fcc", "sigma": 11, "disorientation_deg": 50.48, "energy_J_m2": 0.605, "excess_volume_A": 0.13, "work_of_separation_J_m2": 5.66, "roomiest_hole_radius_A": 2.08, "roomiest_hole_radius_in_the_bulk_A": 1.92, "repeat_in_coincidence_cells": 1, "found_by": "A search of 2,755 trials on interatomic potentials, ranked by the learned PET-MAD, varied the grains' slide, the boundary's number of atoms and its repeat, at the crystal's composition. r²SCAN relaxed the lowest candidates, and this is the lowest of those that ended soundly, or the simplest that ties with it."}, "in_the_perfect_crystal": [{"defect": "In on a site", "searched": {"PET-MAD": {"starts": 5, "forms": 1}, "r²SCAN": {"forms": 1}}, "forms": [{"form": "A", "In": {"neighbours_A": {"Ir": [2.77, 2.77, 2.77, 2.77, 2.77, 2.77, 2.77, 2.77, 2.77, 2.77, 2.77, 2.77]}, "next_atom_beyond_those_A": 3.83, "Voronoi_volume_A3": 15.0, "from_the_nearest_Ir_site_A": 0.0, "Bader_charge_e": 1.04}, "over_the_lowest_form_eV": {"r²SCAN": 0.0}}], "lowest_form_over_the_lowest_state_of_In_here_eV": {"r²SCAN": 0.0, "PBEsol": 0.0, "RPBE": 0.0}}, {"defect": "In in place of Ir, with one Ir vacancy", "searched": {"PET-MAD": {"starts": 20, "forms": 4, "paths": 8}, "r²SCAN": {"forms": 2, "paths": 2}}, "forms": [{"form": "A", "In": {"neighbours_A": {"Ir": [2.7, 2.7, 2.7, 2.7, 2.76, 2.76, 2.85, 2.85, 2.85, 2.85, 2.93]}, "next_atom_beyond_those_A": 3.66, "Voronoi_volume_A3": 16.6, "from_the_nearest_Ir_site_A": 0.2, "Bader_charge_e": 1.0}, "emptiest_Ir_site_before_it_was_emptied": {"neighbours_A": {"Ir": [2.72, 2.72, 2.72, 2.72, 2.72, 2.72, 2.72, 2.72, 2.72, 2.72, 2.72, 2.72]}, "next_atom_beyond_those_A": 3.84, "Voronoi_volume_A3": 14.2}, "nearest_atom_to_that_site_now_A": 2.52, "In_to_that_A": 2.52, "over_the_lowest_form_eV": {"r²SCAN": 0.0}}, {"form": "B", "In": {"neighbours_A": {"Ir": [2.76, 2.76, 2.76, 2.76, 2.76, 2.77, 2.77, 2.77, 2.77, 2.78, 2.78, 2.79]}, "next_atom_beyond_those_A": 3.83, "Voronoi_volume_A3": 15.0, "from_the_nearest_Ir_site_A": 0.01, "Bader_charge_e": 1.03}, "emptiest_Ir_site_before_it_was_emptied": {"neighbours_A": {"Ir": [2.72, 2.72, 2.72, 2.72, 2.72, 2.72, 2.72, 2.72, 2.72, 2.72, 2.72, 2.72]}, "next_atom_beyond_those_A": 3.84, "Voronoi_volume_A3": 14.2}, "nearest_atom_to_that_site_now_A": 2.64, "In_to_that_A": 4.7, "over_the_lowest_form_eV": {"r²SCAN": 0.36}}], "lowest_form_over_the_lowest_state_of_In_here_eV": {"r²SCAN": 1.32, "PBEsol": 1.52, "RPBE": 1.21}, "main_hops": [{"hop": 1, "between_forms": ["A", "A"], "atoms_that_move_A": [["In", 2.31]], "In_at_the_top": {"neighbours_A": {"Ir": [2.52, 2.52, 2.52, 2.52]}, "next_atom_beyond_those_A": 3.02, "Voronoi_volume_A3": 18.5, "Bader_charge_e": 0.99}, "top_over_its_two_ends_eV": {"r²SCAN": [0.8, 0.8]}, "top_over_the_lowest_form_eV": {"r²SCAN": 0.8}}, {"hop": 2, "between_forms": ["A", "B"], "atoms_that_move_A": [["Ir", 2.6]], "Ir_at_the_top": {"neighbours_A": {"Ir": [2.49, 2.49, 2.49, 2.5]}, "next_atom_beyond_those_A": 2.9, "Voronoi_volume_A3": 17.8, "Bader_charge_e": 0.06}, "top_over_its_two_ends_eV": {"r²SCAN": [2.62, 2.27]}, "top_over_the_lowest_form_eV": {"r²SCAN": 2.62}}], "lowest_route_in_any_direction": {"hops_in_a_repeat": 7, "repeat_A": 2.72, "highest_hop": 2, "migration_barrier_eV": {"r²SCAN": 2.62, "PBEsol": 2.76, "RPBE": 2.46}}}, {"defect": "In as an interstitial, or on a site beside an interstitial Ir atom", "not_calculated": "The learned potential put this defect's forms, and any routes that it found, over 1 eV above another's."}], "at_the_boundary": [{"defect": "In on a site", "searched": {"PET-MAD": {"starts": 20, "forms": 4}, "r²SCAN": {"forms": 2}}, "forms": [{"form": "A", "In": {"height_A": 0.0, "neighbours_A": {"Ir": [2.77, 2.77, 2.78, 2.78, 2.78, 2.78, 2.79, 2.79, 2.86, 2.86, 2.86, 2.87]}, "next_atom_beyond_those_A": 3.82, "Voronoi_volume_A3": 15.9, "from_the_nearest_Ir_site_A": 0.09, "Bader_charge_e": 1.02}, "over_the_lowest_form_eV": {"r²SCAN": 0.0}}], "lowest_form_over_the_lowest_state_of_In_here_eV": {"r²SCAN": 0.0, "PBEsol": 0.0, "RPBE": 0.0}}, {"defect": "In in place of Ir, with one Ir vacancy", "searched": {"PET-MAD": {"starts": 103, "forms": 92, "paths": 427}, "r²SCAN": {"forms": 13, "paths": 11, "further_tops_looked_at": 6}}, "forms": [{"form": "A", "In": {"height_A": 0.47, "neighbours_A": {"Ir": [2.6, 2.67, 2.67, 2.85, 2.85, 3.01, 3.01, 3.16, 3.23, 3.23]}, "next_atom_beyond_those_A": 3.39, "Voronoi_volume_A3": 19.2, "from_the_nearest_Ir_site_A": 0.83, "Bader_charge_e": 1.06}, "emptiest_Ir_site_before_it_was_emptied": {"height_A": 1.29, "neighbours_A": {"Ir": [2.58, 2.67, 2.67, 2.67, 2.67, 2.68, 2.72, 2.72, 2.76, 2.76, 2.8]}, "next_atom_beyond_those_A": 3.75, "Voronoi_volume_A3": 14.6}, "nearest_atom_to_that_site_now_A": 1.77, "In_to_that_A": 1.77, "over_the_lowest_form_eV": {"r²SCAN": 0.0}}, {"form": "B", "In": {"height_A": 0.06, "neighbours_A": {"Ir": [2.72, 2.73, 2.76, 2.78, 2.8, 2.82, 2.82, 2.83, 2.85, 2.85, 2.87]}, "next_atom_beyond_those_A": 3.8, "Voronoi_volume_A3": 16.9, "from_the_nearest_Ir_site_A": 0.1, "Bader_charge_e": 0.98}, "emptiest_Ir_site_before_it_was_emptied": {"height_A": 1.29, "neighbours_A": {"Ir": [2.58, 2.67, 2.67, 2.67, 2.67, 2.68, 2.72, 2.72, 2.76, 2.76, 2.8]}, "next_atom_beyond_those_A": 3.75, "Voronoi_volume_A3": 14.6}, "nearest_atom_to_that_site_now_A": 2.55, "In_to_that_A": 2.68, "over_the_lowest_form_eV": {"r²SCAN": 0.7}}, {"form": "C", "In": {"height_A": 1.24, "neighbours_A": {"Ir": [2.6, 2.72, 2.75, 2.77, 2.77, 2.78, 2.8, 2.8, 2.81, 2.81, 2.84]}, "next_atom_beyond_those_A": 3.68, "Voronoi_volume_A3": 15.7, "from_the_nearest_Ir_site_A": 0.07, "Bader_charge_e": 1.01}, "emptiest_Ir_site_before_it_was_emptied": {"height_A": 1.29, "neighbours_A": {"Ir": [2.58, 2.67, 2.67, 2.67, 2.67, 2.68, 2.72, 2.72, 2.76, 2.76, 2.8]}, "next_atom_beyond_those_A": 3.75, "Voronoi_volume_A3": 14.6}, "nearest_atom_to_that_site_now_A": 2.5, "In_to_that_A": 5.4, "over_the_lowest_form_eV": {"r²SCAN": 0.91}}, {"form": "D", "In": {"height_A": 1.18, "neighbours_A": {"Ir": [2.57, 2.71, 2.72, 2.74, 2.75, 2.79, 2.83, 2.86, 2.86, 2.88]}, "next_atom_beyond_those_A": 3.55, "Voronoi_volume_A3": 17.1, "from_the_nearest_Ir_site_A": 0.18, "Bader_charge_e": 0.97}, "emptiest_Ir_site_before_it_was_emptied": {"height_A": 0.0, "neighbours_A": {"Ir": [2.72, 2.72, 2.74, 2.74, 2.74, 2.74, 2.76, 2.76, 2.76, 2.76, 2.8, 2.8]}, "next_atom_beyond_those_A": 3.9, "Voronoi_volume_A3": 15.0}, "nearest_atom_to_that_site_now_A": 2.59, "In_to_that_A": 2.59, "over_the_lowest_form_eV": {"r²SCAN": 0.98}}, {"form": "E", "In": {"height_A": 1.23, "neighbours_A": {"Ir": [2.6, 2.73, 2.74, 2.75, 2.77, 2.77, 2.78, 2.79, 2.8, 2.8, 2.81]}, "next_atom_beyond_those_A": 3.71, "Voronoi_volume_A3": 15.5, "from_the_nearest_Ir_site_A": 0.07, "Bader_charge_e": 0.99}, "emptiest_Ir_site_before_it_was_emptied": {"height_A": 1.29, "neighbours_A": {"Ir": [2.58, 2.67, 2.67, 2.67, 2.67, 2.68, 2.72, 2.72, 2.76, 2.76, 2.8]}, "next_atom_beyond_those_A": 3.75, "Voronoi_volume_A3": 14.6}, "nearest_atom_to_that_site_now_A": 2.5, "In_to_that_A": 3.7, "over_the_lowest_form_eV": {"r²SCAN": 1.03}}, {"form": "F", "In": {"height_A": 1.24, "neighbours_A": {"Ir": [2.6, 2.74, 2.74, 2.76, 2.77, 2.77, 2.79, 2.8, 2.8, 2.81, 2.81]}, "next_atom_beyond_those_A": 3.71, "Voronoi_volume_A3": 15.6, "from_the_nearest_Ir_site_A": 0.06, "Bader_charge_e": 0.99}, "emptiest_Ir_site_before_it_was_emptied": {"height_A": 0.0, "neighbours_A": {"Ir": [2.72, 2.72, 2.74, 2.74, 2.74, 2.74, 2.76, 2.76, 2.76, 2.76, 2.8, 2.8]}, "next_atom_beyond_those_A": 3.9, "Voronoi_volume_A3": 15.0}, "nearest_atom_to_that_site_now_A": 2.65, "In_to_that_A": 4.73, "over_the_lowest_form_eV": {"r²SCAN": 1.24}}], "lowest_form_over_the_lowest_state_of_In_here_eV": {"r²SCAN": 0.58, "PBEsol": 0.77, "RPBE": 0.51}, "main_hops": [{"hop": 1, "between_forms": ["D", "B"], "atoms_that_move_A": [["In", 2.51]], "In_at_the_top": {"height_A": 0.71, "neighbours_A": {"Ir": [2.5, 2.51, 2.53, 2.6, 2.93, 2.94, 2.97]}, "next_atom_beyond_those_A": 3.44, "Voronoi_volume_A3": 19.1, "Bader_charge_e": 0.96}, "top_over_its_two_ends_eV": {"r²SCAN": [0.81, 1.09]}, "top_over_the_lowest_form_eV": {"r²SCAN": 1.8}}, {"hop": 2, "between_forms": ["one that isn't listed", "E"], "atoms_that_move_A": [["Ir", 2.43]], "Ir_at_the_top": {"height_A": 0.08, "neighbours_A": {"Ir": [2.5, 2.56, 2.62, 2.76, 2.84, 3.08], "In": [2.96]}, "next_atom_beyond_those_A": 3.23, "Voronoi_volume_A3": 18.7, "Bader_charge_e": 0.03}, "top_over_the_lowest_form_eV": {"r²SCAN": 2.09}}, {"hop": 3, "between_forms": ["A", "E"], "atoms_that_move_A": [["Ir", 2.69], ["In", 1.7]], "In_at_the_top": {"height_A": 1.21, "neighbours_A": {"Ir": [2.57, 2.68, 2.71, 2.73, 2.74, 2.77, 2.79, 2.81, 2.81, 2.83, 2.94]}, "next_atom_beyond_those_A": 3.59, "Voronoi_volume_A3": 15.6, "Bader_charge_e": 1.0}, "top_over_its_two_ends_eV": {"r²SCAN": [2.13, 1.1]}, "top_over_the_lowest_form_eV": {"r²SCAN": 2.13}}, {"hop": 4, "between_forms": ["one that isn't listed", "one that isn't listed"], "atoms_that_move_A": [["Ir", 2.78]], "Ir_at_the_top": {"height_A": 0.65, "neighbours_A": {"Ir": [2.38, 2.47, 2.51]}, "next_atom_beyond_those_A": 2.79, "Voronoi_volume_A3": 18.7, "Bader_charge_e": 0.05}, "top_over_the_lowest_form_eV": {"r²SCAN": 2.96}}, {"hop": 5, "between_forms": ["one that isn't listed", "B"], "atoms_that_move_A": [["Ir", 2.79]], "Ir_at_the_top": {"height_A": 0.75, "neighbours_A": {"Ir": [2.4, 2.43, 2.51, 2.8, 2.83, 2.83], "In": [2.66]}, "next_atom_beyond_those_A": 3.4, "Voronoi_volume_A3": 18.2, "Bader_charge_e": -0.07}, "top_over_the_lowest_form_eV": {"r²SCAN": 3.01}}, {"hop": 6, "between_forms": ["C", "F"], "atoms_that_move_A": [["Ir", 2.76]], "Ir_at_the_top": {"height_A": 0.72, "neighbours_A": {"Ir": [2.39, 2.48, 2.49]}, "next_atom_beyond_those_A": 2.79, "Voronoi_volume_A3": 18.4, "Bader_charge_e": 0.11}, "top_over_its_two_ends_eV": {"r²SCAN": [2.14, 1.81]}, "top_over_the_lowest_form_eV": {"r²SCAN": 3.05}}], "lowest_route_along_[1-10]": {"hops_in_a_repeat": 5, "repeat_A": {"[1-10]": 2.72, "[33-2]": 0.0}, "highest_hop": 3, "migration_barrier_eV": {"r²SCAN": 2.13, "PBEsol": 2.19, "RPBE": 2.03}}, "lowest_route_along_[33-2]": {"hops_in_a_repeat": 12, "repeat_A": {"[1-10]": 1.36, "[33-2]": 4.51}, "highest_hop": 6, "migration_barrier_eV": {"r²SCAN": 3.05, "PBEsol": 3.18, "RPBE": 2.87}}}, {"defect": "In as an interstitial, or on a site beside an interstitial Ir atom", "not_calculated": "The learned potential put this defect's forms, and any routes that it found, over 1 eV above another's."}], "result": {"in the perfect crystal": {"carried_in_r²SCAN_by": "In in place of Ir, with one Ir vacancy", "activation_energy_eV": {"r²SCAN": 3.94, "PBEsol": 4.28, "RPBE": 3.67}}, "along [1-10]": {"carried_in_r²SCAN_by": "In in place of Ir, with one Ir vacancy", "activation_energy_eV": {"r²SCAN": 2.71, "PBEsol": 2.95, "RPBE": 2.55}}, "along [33-2]": {"carried_in_r²SCAN_by": "In in place of Ir, with one Ir vacancy", "activation_energy_eV": {"r²SCAN": 3.62, "PBEsol": 3.95, "RPBE": 3.38}}, "segregation_energy_eV_negative_if_bound": {"r²SCAN": -0.46, "PBEsol": -0.49, "RPBE": -0.46}, "easiest_top_over_the_lowest_state_in_the_perfect_crystal_eV": {"r²SCAN": 2.25, "PBEsol": 2.47, "RPBE": 2.09}, "easiest_direction_less_the_perfect_crystal_eV": {"r²SCAN": -1.23, "PBEsol": -1.32, "RPBE": -1.12}, "agreement": "The methods agree on the sign. In r²SCAN, PBEsol and RPBE the activation energy is lower along the boundary. They span 0.20 eV, or 15% of the largest.", "with_the_segregation_energy_counted": {"about": "That difference plus the segregation energy is the change in the activation energy of the flux of In, while it's dilute and in equilibrium with the perfect crystal. A strongly bound one soon fills its sites, and then gains less.", "easiest_direction_less_the_perfect_crystal_eV": {"r²SCAN": -1.69, "PBEsol": -1.81, "RPBE": -1.58}, "agreement": "The methods agree on the sign. In r²SCAN, PBEsol and RPBE that flux has a lower activation energy along the boundary. They span 0.23 eV, or 13% of the largest."}, "log10_rates": {"about": "The common logarithm of (kT/h) exp(−E/kT), per second, with that activation energy as E. The prefactor is assumed, and entropies and correlation are left out, so it may be off by a few powers of ten.", "at_100_C": {"easiest direction": {"r²SCAN": -23.7, "PBEsol": -27.0, "RPBE": -21.5, "spread": 5.5}, "perfect crystal": {"r²SCAN": -40.3, "PBEsol": -44.9, "RPBE": -36.7, "spread": 8.2}}, "at_400_C": {"easiest direction": {"r²SCAN": -7.1, "PBEsol": -8.9, "RPBE": -5.9, "spread": 3.0}, "perfect crystal": {"r²SCAN": -16.4, "PBEsol": -18.9, "RPBE": -14.3, "spread": 4.6}}}}, "structures": {"of": "In in place of Ir, with one Ir vacancy, at the boundary, relaxed in r²SCAN", "cell_A": [[9.5158, -4.5086, 0.0], [0.0, 9.0173, 0.0], [0.0, 0.0, 25.7641]], "boundary_at_z_A": 12.88, "symbols": "Ir Ir Ir Ir Ir Ir Ir Ir Ir Ir Ir Ir Ir Ir Ir Ir Ir Ir Ir Ir Ir Ir Ir Ir Ir Ir Ir Ir Ir Ir Ir Ir Ir Ir Ir Ir Ir Ir Ir Ir Ir Ir Ir Ir Ir Ir Ir Ir Ir Ir Ir Ir Ir Ir Ir Ir Ir Ir Ir Ir Ir Ir Ir Ir Ir Ir Ir Ir Ir Ir Ir Ir Ir Ir Ir Ir Ir Ir Ir Ir Ir Ir Ir Ir Ir Ir Ir Ir Ir Ir Ir Ir Ir Ir Ir Ir Ir Ir Ir Ir Ir Ir Ir Ir Ir Ir Ir Ir Ir Ir Ir Ir Ir Ir Ir Ir Ir Ir Ir Ir Ir Ir Ir Ir Ir Ir Ir Ir Ir Ir Ir Ir Ir Ir Ir Ir Ir Ir Ir Ir Ir Ir Ir Ir Ir Ir Ir Ir Ir Ir Ir Ir In", "lowest_form_A": [[0.68, 2.23, 0.0], [2.04, 0.2, 1.29], [2.04, 0.2, 24.47], [2.04, 6.74, 0.0], [3.4, 4.71, 1.29], [3.4, 4.71, 24.47], [3.4, 2.23, 0.0], [4.76, 0.2, 1.29], [4.76, 0.2, 24.47], [4.76, 6.74, 0.0], [6.12, 4.71, 1.29], [6.12, 4.71, 24.47], [6.12, 2.23, 0.0], [7.48, 0.2, 1.29], [7.48, 0.2, 24.47], [7.48, 6.74, 0.0], [8.84, 4.71, 1.29], [8.84, 4.71, 24.47], [8.84, 2.23, 0.0], [10.2, 0.2, 1.29], [10.2, 0.2, 24.47], [2.04, 2.67, 2.35], [0.68, 0.62, 3.56], [3.39, 3.07, 4.7], [2.04, 1.03, 5.87], [2.04, 3.48, 7.03], [0.69, 1.44, 8.19], [3.38, 3.89, 9.35], [2.04, 1.85, 10.56], [3.47, 2.21, 12.9], [2.04, 1.87, 15.2], [3.38, 3.9, 16.41], [0.69, 1.45, 17.57], [2.04, 3.49, 18.73], [2.04, 1.03, 19.89], [3.4, 3.07, 21.07], [0.68, 0.62, 22.21], [2.04, 2.67, 23.42], [3.4, 7.18, 2.34], [2.04, 5.13, 3.56], [4.76, 7.58, 4.7], [3.4, 5.53, 5.87], [3.4, 7.99, 7.02], [2.04, 5.95, 8.22], [4.75, 8.4, 9.33], [3.4, 6.34, 10.54], [3.42, 8.82, 11.59], [4.74, 6.77, 12.89], [3.42, 8.83, 14.19], [3.38, 6.33, 15.22], [4.76, 8.4, 16.44], [2.04, 5.95, 17.53], [3.4, 7.99, 18.74], [3.4, 5.53, 19.89], [4.76, 7.58, 21.06], [2.04, 5.13, 22.2], [3.4, 7.18, 23.42], [4.76, 2.67, 2.34], [3.4, 0.62, 3.56], [6.11, 3.07, 4.71], [4.76, 1.02, 5.87], [4.76, 3.48, 7.02], [3.39, 1.44, 8.19], [6.12, 3.9, 9.33], [4.74, 1.86, 10.53], [4.76, 4.29, 11.6], [6.13, 2.28, 12.88], [4.74, 4.3, 14.18], [4.74, 1.87, 15.23], [6.12, 3.9, 16.44], [3.39, 1.45, 17.57], [4.76, 3.48, 18.74], [4.76, 1.02, 19.9], [6.11, 3.07, 21.05], [3.4, 0.62, 22.21], [4.76, 2.67, 23.42], [6.12, 7.18, 2.35], [4.76, 5.13, 3.56], [7.48, 7.58, 4.71], [6.12, 5.53, 5.87], [6.12, 7.99, 7.02], [4.76, 5.94, 8.2], [7.48, 8.4, 9.33], [6.11, 6.35, 10.55], [6.11, 8.82, 11.59], [7.46, 6.79, 12.88], [6.12, 8.82, 14.18], [6.12, 6.35, 15.22], [7.48, 8.41, 16.44], [4.76, 5.94, 17.57], [6.12, 7.99, 18.75], [6.12, 5.53, 19.89], [7.49, 7.58, 21.05], [4.76, 5.13, 22.2], [6.12, 7.18, 23.42], [7.48, 2.67, 2.35], [6.12, 0.62, 3.56], [8.84, 3.07, 4.7], [7.48, 1.02, 5.87], [7.48, 3.48, 7.01], [6.11, 1.43, 8.2], [8.84, 3.89, 9.33], [7.48, 1.84, 10.55], [7.49, 4.31, 11.59], [8.86, 2.26, 12.89], [7.48, 4.31, 14.18], [7.48, 1.84, 15.22], [8.84, 3.89, 16.44], [6.11, 1.43, 17.57], [7.48, 3.48, 18.75], [7.48, 1.02, 19.89], [8.84, 3.07, 21.06], [6.12, 0.62, 22.2], [7.48, 2.67, 23.42], [8.84, 7.18, 2.35], [7.48, 5.13, 3.56], [10.2, 7.58, 4.7], [8.84, 5.54, 5.87], [8.84, 7.99, 7.03], [7.48, 5.94, 8.2], [10.21, 8.4, 9.35], [8.85, 6.37, 10.54], [8.83, 8.8, 11.6], [10.13, 6.72, 12.9], [8.86, 8.81, 14.18], [8.85, 6.38, 15.23], [10.22, 8.4, 16.41], [7.48, 5.94, 17.57], [8.84, 7.99, 18.74], [8.84, 5.53, 19.9], [10.2, 7.58, 21.07], [7.48, 5.13, 22.2], [8.84, 7.18, 23.42], [10.2, 2.67, 2.35], [8.84, 0.62, 3.56], [11.55, 3.07, 4.7], [10.2, 1.02, 5.87], [10.19, 3.48, 7.02], [8.84, 1.43, 8.2], [11.56, 3.89, 9.34], [10.2, 1.84, 10.54], [10.18, 4.32, 11.58], [11.56, 2.46, 12.9], [10.18, 4.32, 14.19], [10.21, 1.82, 15.22], [11.56, 3.9, 16.43], [8.84, 1.44, 17.57], [10.2, 3.48, 18.74], [10.2, 1.02, 19.89], [11.56, 3.07, 21.07], [8.84, 0.62, 22.2], [10.2, 2.67, 23.42], [2.04, 4.42, 12.41]], "top_of_the_easiest_route_A": [[0.68, 2.23, 0.0], [2.04, 0.2, 1.29], [2.04, 0.2, 24.47], [2.04, 6.74, 0.0], [3.4, 4.71, 1.29], [3.4, 4.71, 24.47], [3.4, 2.23, 0.0], [4.76, 0.2, 1.29], [4.76, 0.2, 24.47], [4.76, 6.74, 0.0], [6.12, 4.71, 1.29], [6.12, 4.71, 24.47], [6.12, 2.23, 0.0], [7.48, 0.2, 1.29], [7.48, 0.2, 24.47], [7.48, 6.74, 0.0], [8.84, 4.71, 1.29], [8.84, 4.71, 24.47], [8.84, 2.23, 0.0], [10.2, 0.2, 1.29], [10.2, 0.2, 24.47], [2.04, 2.67, 2.34], [0.68, 0.63, 3.56], [3.41, 3.08, 4.69], [2.05, 1.04, 5.86], [2.05, 3.5, 7.03], [0.7, 1.46, 8.2], [3.44, 3.91, 9.28], [2.09, 1.97, 10.62], [3.49, 2.11, 12.91], [2.03, 1.77, 15.24], [3.4, 3.86, 16.43], [0.66, 1.42, 17.58], [2.03, 3.47, 18.72], [2.03, 1.01, 19.89], [3.39, 3.06, 21.07], [0.68, 0.61, 22.2], [2.04, 2.67, 23.42], [3.4, 7.18, 2.34], [2.04, 5.14, 3.56], [4.77, 7.59, 4.7], [3.41, 5.55, 5.86], [3.41, 8.01, 7.01], [2.05, 5.97, 8.2], [4.79, 8.45, 9.31], [3.44, 6.44, 10.46], [3.44, 8.84, 11.57], [4.75, 6.76, 12.87], [3.38, 8.77, 14.17], [3.4, 6.34, 15.24], [4.73, 8.38, 16.44], [2.02, 5.92, 17.55], [3.38, 7.97, 18.75], [3.39, 5.52, 19.89], [4.75, 7.57, 21.07], [2.03, 5.12, 22.2], [3.4, 7.17, 23.42], [4.76, 2.67, 2.34], [3.4, 0.63, 3.56], [6.13, 3.08, 4.69], [4.77, 1.04, 5.86], [4.78, 3.5, 7.01], [3.42, 1.47, 8.18], [6.12, 3.92, 9.34], [4.77, 1.91, 10.54], [3.01, 4.36, 11.77], [6.14, 2.27, 12.86], [4.72, 4.28, 13.98], [4.74, 1.83, 15.21], [6.08, 3.88, 16.4], [3.38, 1.42, 17.57], [4.75, 3.47, 18.75], [4.74, 1.01, 19.9], [6.1, 3.06, 21.06], [3.39, 0.61, 22.21], [4.76, 2.67, 23.42], [6.13, 7.18, 2.35], [4.77, 5.14, 3.56], [7.5, 7.59, 4.71], [6.13, 5.55, 5.86], [6.14, 8.01, 7.01], [4.79, 5.98, 8.2], [7.49, 8.42, 9.32], [6.13, 6.34, 10.53], [6.13, 8.83, 11.58], [7.45, 6.74, 12.86], [6.08, 8.78, 14.17], [6.09, 6.31, 15.2], [7.44, 8.38, 16.44], [4.74, 5.92, 17.56], [6.1, 7.97, 18.75], [6.1, 5.52, 19.9], [7.47, 7.57, 21.06], [4.75, 5.12, 22.2], [6.12, 7.18, 23.42], [7.48, 2.67, 2.34], [6.12, 0.63, 3.56], [8.84, 3.08, 4.71], [7.49, 1.04, 5.86], [7.49, 3.5, 7.02], [6.14, 1.47, 8.18], [8.87, 3.9, 9.33], [7.47, 1.87, 10.54], [7.47, 4.31, 11.57], [8.86, 2.24, 12.86], [7.44, 4.27, 14.14], [7.45, 1.82, 15.22], [8.8, 3.89, 16.43], [6.1, 1.41, 17.57], [7.45, 3.47, 18.74], [7.46, 1.01, 19.9], [8.82, 3.06, 21.06], [6.11, 0.61, 22.21], [7.47, 2.67, 23.42], [8.84, 7.18, 2.35], [7.49, 5.14, 3.56], [10.21, 7.59, 4.7], [8.86, 5.55, 5.87], [8.86, 8.01, 7.03], [7.51, 5.95, 8.2], [10.23, 8.42, 9.35], [8.87, 6.38, 10.54], [8.84, 8.82, 11.59], [10.13, 6.72, 12.88], [8.74, 8.77, 14.16], [8.82, 6.33, 15.22], [10.14, 8.37, 16.48], [7.45, 5.92, 17.57], [8.81, 7.97, 18.76], [8.82, 5.52, 19.9], [10.19, 7.57, 21.06], [7.47, 5.12, 22.21], [8.83, 7.17, 23.42], [10.2, 2.68, 2.35], [8.84, 0.63, 3.56], [11.56, 3.08, 4.7], [10.21, 1.04, 5.87], [10.21, 3.5, 7.02], [8.85, 1.44, 8.2], [11.58, 3.93, 9.33], [10.23, 1.82, 10.54], [10.22, 4.32, 11.58], [11.59, 2.3, 12.82], [10.17, 4.27, 14.16], [10.14, 1.86, 15.24], [11.53, 3.85, 16.44], [8.81, 1.42, 17.57], [10.17, 3.46, 18.74], [10.18, 1.01, 19.89], [11.55, 3.06, 21.06], [8.83, 0.61, 22.2], [10.19, 2.67, 23.42], [1.91, 4.28, 14.09]]}, "run_times": ["search for forms and paths on the learned potential PET-MAD, 13 runs (107 to 154 atoms): 2 to 2,701 s each on 8 vCPUs (AMD EPYC, Intel Xeon).", "search for forms and paths on the learned potential PET-MAD, 2 runs (153 to 155 atoms): 2,139 to 10,665 s each on 16 vCPUs (AMD EPYC).", "force constants on the learned potential PET-MAD, from which DFT's optimiser starts, 10 runs (153 to 154 atoms): 52 to 218 s each on 8 vCPUs (AMD EPYC, Intel Xeon).", "r²SCAN relaxations of forms, paths and saddles in the DFT code, 11 runs (153 to 154 atoms): 14 to 117 s each on one H100.", "r²SCAN single point, with a search for lower electronic states, in the DFT code, 18 runs (107 to 154 atoms): 40 to 88 s each on one H100.", "PBEsol stresses of the perfect crystal, for its lattice, in the DFT code (1 atoms): 5 s on 16 vCPUs (AMD EPYC).", "PBEsol single point, with a search for lower electronic states, in the DFT code, 6 runs (153 to 154 atoms): 25 to 38 s each on one H100.", "RPBE stresses of the perfect crystal, for its lattice, in the DFT code (1 atoms): 5 s on 16 vCPUs (AMD EPYC).", "RPBE single point, with a search for lower electronic states, in the DFT code, 6 runs (153 to 154 atoms): 25 to 30 s each on one H100.", "r²SCAN single point, with a search for lower electronic states, in the DFT code, 2 runs (108 to 154 atoms): 49 to 67 s each on one H200.", "PBEsol single point, with a search for lower electronic states, in the DFT code (154 atoms): 23 s on one H200.", "RPBE single point, with a search for lower electronic states, in the DFT code (154 atoms): 34 s on one H200.", "r²SCAN relaxations of forms, paths and saddles in the DFT code, 5 runs (107 to 108 atoms): 326 to 995 s each on 8 vCPUs (AMD EPYC 9755).", "PBEsol single point, with a search for lower electronic states, in the DFT code, 4 runs (107 to 108 atoms): 182 to 271 s each on 8 vCPUs (AMD EPYC, AMD EPYC 9755).", "RPBE single point, with a search for lower electronic states, in the DFT code, 4 runs (107 to 108 atoms): 258 to 428 s each on 8 vCPUs (AMD EPYC, AMD EPYC 9755)."]}